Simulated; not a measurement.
{"formula": "La3RuC3", "space_group": "Cmcm", "property": "orbital make-up of the electronic states", "method": {"name": "r²SCAN, with Löwdin's projections of the states", "program": "our DFT code", "known_error": "In our tests on 61 crystals, our DFT code and VASP agreed within 0.05 eV on a centre and 1 point on a share nine times in ten, but another choice of orbitals often changes a share by 10 to 60% of itself, and typically moves a centre by 0.1 eV, or by 0.3 for an early metal's d and 0.7 for a metal's p."}, "notes": ["Our DFT code projects the states on free atoms' orbitals, made orthogonal by Löwdin's method, and our own script averages over energy, so counts and shares are approximate.", "A shell's centre is the mean energy of the middle 80% of its filled states, over all its element's atoms, and its marks are the means around their 10% and 90% points. Its count includes its share of the bonds, so a formally empty shell has one too.", "Energies are from the Fermi level, and states are counted down to −12 eV, or −17 for La 5d and C 2p. A shell may have gaps between its marks, so its centre is a mean and needn't be a level. Weight in a distant band can pull a mark far out, and the centre too.", "Densities of states are of both spins, and are converged to about 5%, except beside narrow peaks and in dips. Those at the Fermi level are averaged over about 0.1 eV, so beside a steep edge they take in its tail.", "The rest of the states lies in shells that aren't named, such as most elements' outer s, or in no orbital, as between the atoms. Most metals' empty p shells aren't projected on, so their neighbours' counts and shares take in part of that weight.", "The d shell of La is wide enough to take in part of the neighbours' states, so its weight in the filled states and at the Fermi level can be too high.", "The f shell of La is empty in the free atom, so its count is mixed in from other states, and its weight in the filled states and at the Fermi level depends much on the projection."], "values": {"filled_shells": {"La 5d": {"electrons_per_atom": 2.0, "centre_eV": null, "lower_mark_eV": null, "upper_mark_eV": -0.3}, "La 4f": {"electrons_per_atom": 0.2, "centre_eV": -2.02, "lower_mark_eV": -6.3, "upper_mark_eV": -0.2}, "Ru 4d": {"electrons_per_atom": 6.9, "centre_eV": -3.63, "lower_mark_eV": null, "upper_mark_eV": -1.4}, "C 2p": {"electrons_per_atom": 3.1, "centre_eV": -2.68, "lower_mark_eV": -4.6, "upper_mark_eV": -1.1}}, "states_at_the_fermi_level_per_eV_per_atom": 0.55, "mean_states_per_eV_per_atom_in_ranges_from_the_fermi_level": {"−1.5 to 0 eV": 0.42, "−0.3 to 0 eV": 0.51, "0 to 0.3 eV": 0.54, "0 to 1.5 eV": 0.65}, "shares_at_the_fermi_level_percent": {"La 5d": 41, "Ru 4d": 25, "C 2p": 22, "La 4f": 7, "the rest": 5}, "states_at_the_fermi_level_per_eV_per_atom_of_its_element": {"La 5d": 0.53, "La 4f": 0.088, "Ru 4d": 0.96, "C 2p": 0.29}}, "structure": {"cell": {"a": 8.954, "b": 10.952, "c": 5.521}, "sites": [["La", "4c", 0, 0.1096, 0.25], ["La", "8g", 0.2065, 0.3787, 0.25], ["Ru", "4c", 0, 0.6986, 0.25], ["C", "4c", 0, 0.8768, 0.25], ["C", "8g", 0.1944, 0.6302, 0.25]], "relaxed_in": "r²SCAN", "starting_structure": "a guess, made by putting other elements into a known structure and scaling its cell"}, "ground_state": {"method": "r²SCAN", "program": "our DFT code", "energy_above_hull_meV_per_atom": 114, "magnetic_order": "none"}, "notes_on_the_results": {"notes": ["Part of La 5d lies far down, among the s bands, which pull its lower mark down to −8.7 eV, and can pull its centre too, which comes out at −2.61 eV, so neither is given as a value.", "Part of Ru 4d lies far down, among the s bands, which pull its lower mark down to −7.0 eV, so that isn't given as a value.", "Within 1.5 eV of the Fermi level the density of states, per eV and atom and averaged over about 0.1 eV, is highest (0.82) at −0.50 eV. Within 1.5 eV of the Fermi level it is lowest (0.037) at −0.90 eV."]}, "run_times": {"this_property": ["Our DFT code, r²SCAN single point with density of states (14 atoms, 175 k-points, 1,200-point k-mesh for the density of states): 42 s on 16 vCPUs (AMD EPYC)."]}}